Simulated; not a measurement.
{"material": "Fm-3m Th(100) on P4₂/nmc HgI₂(001)", "family": "metals on semiconductors and insulators", "design": {"substrate": "HgI2", "film": "Th", "fit": 1}, "method": "One abrupt interface between two stoichiometric slabs in vacuum, at 0 K, with the film strained to the substrate. Each crystal was relaxed beforehand in r²SCAN+rVV10 in VASP. The learned potential PET-MAD ranked its faces and endings, and with D3 chose the arrangement, and but for a ferromagnet set the film's thinning and inner displacements and each slab's far face, which DFT holds as they are. r²SCAN+rVV10 in our DFT code (PAW, 480 eV, dipole correction) relaxed up to 6 Å on each side of the interface, and the same atoms of each slab alone, for up to three pairs of endings. The values are those of the pair with the highest work of separation less what its two cuts cost in the potential. Band edges are those of the unstrained bulk crystals in HSE06, plus any spin–orbit shift from r²SCAN in VASP, lined up by the atoms' potentials in each slab's middle, and followed to the interface along any field there.", "check_against_measurements": {"summary": "The barriers were compared with published measurements on 249 pairs, whatever face was measured and with a pair's two barriers related by its measured gap, and were 0.45 eV off for electrons and 0.53 for holes (root mean square), with the largest misses on wide gaps. Their differences between two substrates under one metal beat predicting none, though for electrons only narrowly without the gaps of over 5 eV, but those between two metals on one substrate didn't: they were 0.44 eV off against 0.38, though 70% of those measured at 0.2 eV or more had the right sign. The works were compared with those of 62 pairs, mostly from liquid drops on ceramics or glass and then raised by 28% (the median by which the solid metals' calculated surface energies exceed their liquids' measured surface tensions), and were 0.76 J/m² too high on average, most of all on nitrides, SiC and diamond, and their differences were worse than predicting none (1.04 against 0.54 J/m²). The dipole is unchecked. Where two metals' barriers were calculated to differ by 0.65 eV or more, the measured difference was typically a third of that, so a ranking of metals is the calculation's, and may not hold in real contacts. The 25 electron barriers that were calculated at 0.6 eV or less, with 1.5 eV or more for holes, were 0.5 eV too low on average. About a fifth of the library was added after this comparison: most of its magnets, ordered alloys and semimetals, every crystal of over 24 atoms, and those with Pr, Nd or a noble gas. Eleven electron barriers with those metals, seven of them Cr's, were then 0.77 eV off, or 0.43 without Cr on BN, which was 2.2 eV too low. Three more were stopped unfinished.", "properties": {"electron barrier": {"bar": "missed, with an error in a change of substrate of 0.63 eV, against a bar of 0.40 and 1.31 for predicting no change", "least_change_taken_as_resolved": "0.65 eV"}, "hole barrier": {"bar": "missed, with an error in a change of substrate of 0.80 eV, against a bar of 0.40 and 1.71 for predicting no change", "least_change_taken_as_resolved": "0.8 eV"}}, "failed": {"a barrier's change between two metals on one substrate": "an error of 0.44 eV, against a bar of 0.40 and 0.38 for predicting no change", "work of separation": "an error in a change of 1.04 J/m², against a bar of 0.45 and 0.54 for predicting no change"}}, "warnings": ["Nothing tests whether the two crystals would react, or whether this interface could be grown. Other faces, endings or oxygen contents can give very different values."], "caution": "Some of these results are doubtful; see the notes after them.", "substrate": {"formula": "HgI2", "space_group": "P4_2/nmc", "lattice_lengths_A": [4.403, 4.403, 12.571], "face": "(001)", "cells_in_the_ending": 1, "outer_planes_before_relaxing": "I, Hg at 1.8 Å", "hse06_gap_eV": 1.77, "spin_orbit_coupling_included": true, "bare_ionisation_energy_eV": 6.24, "bare_electron_affinity_eV": 4.47}, "film": {"formula": "Th", "space_group": "Fm-3m", "lattice_lengths_A": [5.022, 5.022, 5.022], "face": "(100)", "cells_in_the_ending": 1, "outer_planes_before_relaxing": "Th, Th at 2.5 Å", "bare_work_function_eV": 3.68}, "fit": "8 cells of Th(100) on 5 of HgI₂(001), with [010] along [120], in 96.9 Å² and 100 atoms; the film is strained by −2.0% and −2.0% in the plane and +4.5% along its normal", "values": {"electron_barrier_eV": 0.03, "hole_barrier_eV": 1.73, "work_of_separation_J_per_m2": 1.97, "shortest_distance_across_A": 3.25, "interface_dipole_eV": -0.83}, "standard_errors": {"electron_barrier_eV": 0.2, "hole_barrier_eV": 0.2}, "definitions": {"electron_barrier_eV": "The substrate's conduction edge less the Fermi level.", "hole_barrier_eV": "The Fermi level less the substrate's valence edge.", "work_of_separation_J_per_m2": "The energy to part the interface into two relaxed slabs, with the film still strained.", "shortest_distance_across_A": "The shortest distance between an atom of the substrate and one of the film.", "interface_dipole_eV": "How far joining raises the film's levels against the substrate's, from where a common vacuum level puts them.", "standard_errors": "Rough allowances for tied endings, a field in a slab or charge in r²SCAN's bands. They aren't statistical, and leave out the method's own error."}, "search": ["the learned potential PET-MAD, with D3's dispersion, relaxed 32 placings, and has a work of separation of 2.11 J/m² for this one", "HgI₂ ends, before relaxing and in one cell of its face, in I, Hg at 1.8 Å"], "other_endings": [], "bonding": "shortest distance across 3.25 Å (Th–I, the film's atom first); contacts within 1.17 times their covalent radii and 0.7 Å of both atoms' shortest: Th–I 18.6 per nm² at 3.25–3.55 Å, Th–Hg 8.3 per nm² at 3.29–3.67 Å", "structure": {"cell_A": [[4.403, 8.805, 0.0], [-8.805, 4.403, 0.0], [0.0, 0.0, 48.0]], "symbols": "I Hg I I Hg I I Hg I I Hg I I Hg I I Hg I I Hg I I Hg I I Hg I I Hg I I Hg I I Hg I I Hg I I Hg I I Hg I I Hg I I Hg I I Hg I I Hg I I Hg I Th Th Th Th Th Th Th Th Th Th Th Th Th Th Th Th Th Th Th Th Th Th Th Th Th Th Th Th Th Th Th Th Th Th Th Th Th Th Th Th", "substrate_atoms": 60, "positions_from_the_learned_potential_A": [[-2.19, 4.4, 6.55], [-4.39, 4.4, 8.32], [-4.39, 6.6, 10.09], [-2.2, 4.4, 12.74], [-2.2, 6.6, 14.51], [-4.4, 6.6, 16.28], [-2.2, 4.4, 19.02], [-4.4, 4.4, 20.79], [-4.4, 6.6, 22.56], [-2.99, 4.42, 26.6], [-2.53, 6.4, 28.89], [-6.03, 5.7, 28.99], [-2.19, 8.8, 6.55], [-4.39, 8.8, 8.32], [-4.39, 11.0, 10.09], [-2.2, 8.81, 12.74], [-2.2, 11.01, 14.51], [-4.4, 11.01, 16.28], [-2.2, 8.81, 19.02], [-4.4, 8.81, 20.79], [-4.4, 11.01, 22.56], [-1.98, 7.8, 25.91], [-2.07, 10.42, 25.52], [-4.12, 9.49, 28.97], [-6.59, 4.4, 6.55], [-8.79, 4.4, 8.32], [0.01, 2.2, 10.09], [-6.6, 4.4, 12.74], [-6.6, 6.6, 14.51], [0.0, 2.2, 16.28], [-6.6, 4.4, 19.02], [0.0, 0.0, 20.79], [0.0, 2.2, 22.56], [-7.08, 4.18, 25.54], [0.21, 2.59, 26.66], [3.58, 8.73, 29.03], [-6.59, 8.8, 6.55], [0.01, 4.4, 8.32], [0.01, 6.6, 10.09], [2.2, 4.4, 12.74], [2.2, 6.6, 14.51], [-0.0, 6.6, 16.28], [2.2, 4.4, 19.02], [0.0, 4.4, 20.79], [-0.0, 6.6, 22.56], [-6.01, 8.72, 25.39], [2.22, 6.88, 25.25], [0.82, 6.13, 28.6], [2.22, 8.8, 6.55], [0.01, 8.8, 8.32], [-4.39, 2.2, 10.09], [2.2, 8.81, 12.74], [-2.2, 2.2, 14.51], [0.0, 11.01, 16.28], [2.2, 8.81, 19.02], [0.0, 8.81, 20.79], [0.0, 11.01, 22.56], [1.83, 9.46, 25.53], [-1.38, 3.36, 28.94], [-0.37, 10.58, 28.92], [-4.99, 7.52, 41.45], [-2.78, 6.42, 39.02], [-4.99, 7.51, 36.42], [-2.77, 6.36, 33.92], [-4.96, 7.53, 31.5], [-2.79, 11.93, 41.45], [-0.58, 10.82, 39.02], [-2.79, 11.92, 36.42], [-0.64, 10.91, 33.78], [-2.79, 11.91, 30.98], [-3.89, 4.22, 41.45], [-1.68, 3.11, 39.02], [-3.89, 4.21, 36.42], [-1.66, 3.09, 33.92], [-3.86, 4.22, 31.09], [-0.59, 5.32, 41.45], [1.62, 4.21, 39.02], [-0.59, 5.31, 36.42], [1.61, 4.29, 33.91], [-0.59, 5.34, 31.42], [-1.69, 8.62, 41.45], [0.52, 7.52, 39.02], [-1.69, 8.61, 36.42], [0.5, 7.56, 33.9], [-1.69, 8.6, 31.2], [1.61, 9.72, 41.45], [3.82, 8.62, 39.02], [1.62, 9.72, 36.42], [3.87, 8.53, 33.85], [1.61, 9.74, 31.45], [0.51, 2.02, 41.45], [-6.09, 5.31, 39.02], [0.52, 2.01, 36.42], [-6.14, 5.29, 33.81], [0.52, 2.05, 31.27], [2.72, 6.42, 41.45], [-3.88, 9.72, 39.02], [2.72, 6.41, 36.42], [-3.83, 9.76, 33.85], [2.68, 6.42, 31.23]], "relaxed_positions_A": [[-2.19, 4.4, 6.55], [-4.39, 4.4, 8.32], [-4.39, 6.6, 10.09], [-2.2, 4.4, 12.74], [-2.2, 6.6, 14.51], [-4.4, 6.6, 16.28], [-2.2, 4.4, 19.02], [-4.4, 4.4, 20.79], [-4.4, 6.6, 22.56], [-2.96, 4.37, 26.57], [-2.6, 6.39, 29.01], [-6.02, 5.67, 29.07], [-2.19, 8.8, 6.55], [-4.39, 8.8, 8.32], [-4.39, 11.0, 10.09], [-2.2, 8.81, 12.74], [-2.2, 11.01, 14.51], [-4.4, 11.01, 16.28], [-2.2, 8.81, 19.02], [-4.4, 8.81, 20.79], [-4.4, 11.01, 22.56], [-2.03, 7.8, 25.92], [-2.14, 10.41, 25.65], [-4.14, 9.51, 29.04], [-6.59, 4.4, 6.55], [-8.79, 4.4, 8.32], [0.01, 2.2, 10.09], [-6.6, 4.4, 12.74], [-6.6, 6.6, 14.51], [0.0, 2.2, 16.28], [-6.6, 4.4, 19.02], [0.0, 0.0, 20.79], [0.0, 2.2, 22.56], [-7.17, 4.16, 25.61], [0.31, 2.65, 26.84], [3.6, 8.7, 29.13], [-6.59, 8.8, 6.55], [0.01, 4.4, 8.32], [0.01, 6.6, 10.09], [2.2, 4.4, 12.74], [2.2, 6.6, 14.51], [0.0, 6.6, 16.28], [2.2, 4.4, 19.02], [0.0, 4.4, 20.79], [0.0, 6.6, 22.56], [-5.97, 8.8, 25.37], [2.25, 6.94, 25.51], [0.83, 6.08, 28.67], [2.22, 8.8, 6.55], [0.01, 8.8, 8.32], [-4.39, 2.2, 10.09], [2.2, 8.81, 12.74], [-2.2, 2.2, 14.51], [0.0, 11.01, 16.28], [2.2, 8.81, 19.02], [0.0, 8.81, 20.79], [0.0, 11.01, 22.56], [1.88, 9.51, 25.65], [-1.47, 3.32, 29.03], [-0.42, 10.56, 29.0], [-5.0, 7.53, 41.57], [-2.8, 6.42, 39.15], [-5.0, 7.52, 36.55], [-2.8, 6.4, 34.06], [-4.95, 7.51, 31.52], [-2.8, 11.93, 41.57], [-0.6, 10.83, 39.15], [-2.8, 11.93, 36.55], [-0.62, 10.85, 34.0], [-2.78, 11.9, 31.22], [-3.9, 4.23, 41.57], [-1.7, 3.12, 39.15], [-3.9, 4.22, 36.55], [-1.7, 3.11, 34.06], [-3.92, 4.19, 31.37], [-0.6, 5.33, 41.57], [1.6, 4.22, 39.15], [-0.6, 5.32, 36.55], [1.6, 4.24, 34.06], [-0.65, 5.33, 31.49], [-1.7, 8.63, 41.57], [0.5, 7.52, 39.15], [-1.7, 8.62, 36.55], [0.49, 7.53, 34.05], [-1.72, 8.61, 31.4], [1.6, 9.73, 41.57], [3.81, 8.63, 39.15], [1.6, 9.72, 36.55], [3.83, 8.6, 34.0], [1.58, 9.77, 31.49], [0.5, 2.03, 41.57], [-6.1, 5.32, 39.15], [0.5, 2.02, 36.55], [-6.12, 5.3, 34.01], [0.49, 2.05, 31.4], [2.7, 6.43, 41.57], [-3.9, 9.73, 39.15], [2.7, 6.42, 36.55], [-3.87, 9.74, 34.01], [2.67, 6.41, 31.37]], "largest_force_eV_per_A": 0.12}, "notes_on_the_results": {"known_limit": "The crystals have begun to react or mix, which the values include, where atoms have lost at least half of their shortest bonds to their own crystal and are bonded to the other: 3 I of HgI₂ (from Hg to Th). Against measurements of liquid metals on crystals with a gap, this method's works of separation did worse than predicting no change. They are those of ideal, clean faces, and can be many times the measured ones, above all on diamond, SiC and nitrides.", "warnings": ["The Fermi level has reached r²SCAN's own conduction band, whose carriers hold it back, so the barriers are less sure. The edges are read just behind the relaxed atoms.", "The interface has rearranged, moving an atom of I in HgI₂ by 2.5 Å. The work includes that, and another search could end elsewhere."]}, "run_times": ["structure search with the learned potential PET-MAD and D3 (100 atoms): 230 s on 16 vCPUs (AMD EPYC).", "r²SCAN+rVV10 potentials and edges of a bulk crystal in our DFT code (6 atoms): 5 s on 16 vCPUs (AMD EPYC).", "HSE06 band edges of a bulk crystal in our DFT code (6 atoms): 13 s on 16 vCPUs (AMD EPYC).", "r²SCAN+rVV10 relaxation of a slab in our DFT code, 3 runs (40 to 100 atoms): 249 to 4,267 s each on 16 vCPUs (AMD EPYC).", "r²SCAN+rVV10 single point of a slab in our DFT code (100 atoms): 853 s on 60 vCPUs (AMD EPYC).", "r²SCAN+rVV10 relaxation of a slab in our DFT code (60 atoms): 41 s on 16 vCPUs (AMD EPYC).", "r²SCAN+rVV10 single point of a slab in our DFT code (60 atoms): 81 s on 16 vCPUs (AMD EPYC).", "r²SCAN+rVV10 single point of a slab in our DFT code (40 atoms): 174 s on 16 vCPUs (AMD EPYC)."]}